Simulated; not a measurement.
{"formula": "LaCu3S3", "space_group": "P-31m", "property": "orbital make-up of the electronic states", "method": {"name": "r²SCAN, with Löwdin's projections of the states", "program": "our DFT code", "known_error": "In our tests on 61 crystals, our DFT code and VASP agreed within 0.05 eV on a centre and 1 point on a share nine times in ten, but another choice of orbitals often changes a share by 10 to 60% of itself, and typically moves a centre by 0.1 eV, or by 0.3 for an early metal's d and 0.7 for a metal's p."}, "notes": ["Our DFT code projects the states on free atoms' orbitals, made orthogonal by Löwdin's method, and our own script averages over energy, so counts and shares are approximate.", "A shell's centre is the mean energy of the middle 80% of its filled states, over all its element's atoms, and its marks are the means around their 10% and 90% points. Its count includes its share of the bonds, so a formally empty shell has one too.", "Energies are from the valence-band top, and states are counted down to −12 eV, or −17 for La 5d and S 3p. A shell may have gaps between its marks, so its centre is a mean and needn't be a level. Weight in a distant band can pull a mark far out, and the centre too.", "The shares of the highest filled and the lowest empty state are means over any states that are degenerate with them. Those within 0.3 eV can differ, since a flatter band nearby can outweigh that state.", "The rest of the states lies in shells that aren't named, such as most elements' outer s, or in no orbital, as between the atoms. Most metals' empty p shells aren't projected on, so their neighbours' counts and shares take in part of that weight.", "The d shell of La is wide enough to take in part of the neighbours' states, so its weight in the filled states can be too high.", "The f shell of La is empty in the free atom, so its count is mixed in from other states, and its weight in the filled states depends much on the projection.", "r²SCAN puts the empty f levels of La too low, so their share of the lowest empty states can be too high.", "The remaining notes are on the crystal's structure and ground state.", "r²SCAN puts Cu's and Ag's filled d levels too high, so such a compound's gap is typically 0.6 to 1.1 eV too narrow, and can close."], "structure": {"cell": {"a": 6.75, "c": 6.672}, "sites": [["La", "2c", "1/3", "2/3", 0], ["Cu", "6k", 0.34, 0, 0.3729], ["S", "6k", 0.3296, 0, 0.7318]], "relaxed_in": "r²SCAN", "starting_structure": "a guess, made by putting other elements into another crystal's structure, and relaxing or resizing it with learned potentials"}, "values": {"filled_shells": {"La 5d": {"electrons_per_atom": 2.0, "centre_eV": null, "lower_mark_eV": null, "upper_mark_eV": -0.9}, "La 4f": {"electrons_per_atom": 0.3, "centre_eV": -1.89, "lower_mark_eV": -4.8, "upper_mark_eV": -0.3}, "Cu 3d": {"electrons_per_atom": 9.7, "centre_eV": -2.18, "lower_mark_eV": -4.0, "upper_mark_eV": -0.9}, "S 3p": {"electrons_per_atom": 4.8, "centre_eV": -4.02, "lower_mark_eV": -5.8, "upper_mark_eV": -0.8}}, "shares_within_0.3_eV_of_the_valence_band_top_percent": {"Cu 3d": 47, "S 3p": 42, "La 4f": 5, "La 5d": 3, "the rest": 3}, "shares_within_0.3_eV_of_the_conduction_band_bottom_percent": {"La 5d": 62, "S 3p": 11, "Cu 3d": 9, "La 4f": 7, "the rest": 11}, "shares_of_the_highest_filled_state_percent": {"S 3p": 47, "Cu 3d": 44, "La 4f": 7, "the rest": 2}, "shares_of_the_lowest_empty_state_percent": {"La 5d": 69, "S 3p": 10, "Cu 3d": 9, "La 4f": 4, "the rest": 9}}, "ground_state": {"method": "r²SCAN", "program": "our DFT code", "energy_above_hull_meV_per_atom": 38, "magnetic_order": "none"}, "notes_on_the_results": {"notes": ["Part of La 5d lies far down, among the s bands, which pull its lower mark down to −11.8 eV, and can pull its centre too, which comes out at −4.02 eV, so neither is given as a value."]}, "run_times": {"this_property": ["Our DFT code, r²SCAN single point with density of states (14 atoms, 100 k-points, 900-point k-mesh for the density of states): 20 s on 16 vCPUs (AMD EPYC)."]}}